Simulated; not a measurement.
{"formula": "Rb2Ga2O(OH)6", "space_group": "Aea2", "property": "orbital make-up of the electronic states", "method": {"name": "r²SCAN, with Löwdin's projections of the states", "program": "our DFT code", "known_error": "In our tests on 61 crystals, our DFT code and VASP agreed within 0.05 eV on a centre and 1 point on a share nine times in ten, but another choice of orbitals often changes a share by 10 to 60% of itself, and typically moves a centre by 0.1 eV, or by 0.3 for an early metal's d and 0.7 for a metal's p."}, "notes": ["Our DFT code projects the states on free atoms' orbitals, made orthogonal by Löwdin's method, and our own script averages over energy, so counts and shares are approximate.", "A shell's centre is the mean energy of the middle 80% of its filled states, over all its element's atoms, and its marks are the means around their 10% and 90% points. Its count includes its share of the bonds, so a formally empty shell has one too.", "What a shell has below the lowest energy that is counted, as in the 2s bands of N, O and F, is left out, so its count can be short.", "Energies are from the valence-band top, and states are counted down to −12 eV, or −17 for Rb 4p and Ga 4s. A shell may have gaps between its marks, so its centre is a mean and needn't be a level. Weight in a distant band can pull a mark far out, and the centre too.", "The shares of the highest filled and the lowest empty state are means over any states that are degenerate with them. Those within 0.3 eV can differ, since a flatter band nearby can outweigh that state.", "These states are calculated without spin–orbit coupling, which would split Rb 4p.", "The remaining notes are on the crystal's structure and ground state.", "The gap in r²SCAN is typically 20 to 30% too narrow, by our tests."], "caution": "Some of these results are doubtful; see the notes after them.", "values": {"filled_shells": {"Rb 4p": {"electrons_per_atom": 6.0, "centre_eV": -8.23, "lower_mark_eV": -8.4, "upper_mark_eV": -8.0}, "Ga 4s": {"electrons_per_atom": 0.5, "centre_eV": -5.29, "lower_mark_eV": -6.4, "upper_mark_eV": -2.7}, "Ga 4p": {"electrons_per_atom": 0.8, "centre_eV": -2.96, "lower_mark_eV": -6.2, "upper_mark_eV": -1.2}, "O 2p": {"electrons_per_atom": 5.0, "centre_eV": -1.87, "lower_mark_eV": -5.4, "upper_mark_eV": -0.2}, "H 1s": {"electrons_per_atom": 0.3, "centre_eV": -5.02, "lower_mark_eV": -6.2, "upper_mark_eV": -3.1}}, "shares_within_0.3_eV_of_the_valence_band_top_percent": {"O 2p": 96, "Ga 4p": 1, "the rest": 4}, "shares_within_0.3_eV_of_the_conduction_band_bottom_percent": {"Ga 4s": 11, "H 1s": 9, "O 2p": 7, "Ga 4p": 1, "the rest": 73}, "shares_of_the_highest_filled_state_percent": {"O 2p": 96, "Ga 4p": 1, "the rest": 3}, "shares_of_the_lowest_empty_state_percent": {"Ga 4s": 10, "H 1s": 9, "O 2p": 5, "the rest": 76}}, "structure": {"cell": {"a": 10.391, "b": 7.803, "c": 10.378}, "sites": [["Rb", "8b", 0.2012, 0.027, 0], ["Ga", "8b", 0.0031, 0.2092, 0.264], ["O", "4a", 0, 0, 0.1901], ["O", "8b", 0.0597, 0.2196, 0.4327], ["O", "8b", 0.1227, 0.3337, 0.1682], ["O", "8b", 0.1508, 0.1721, 0.7535], ["H", "8b", -0.0007, 0.1778, 0.4965], ["H", "8b", 0.1266, 0.453, 0.1976], ["H", "8b", 0.2245, 0.2402, 0.725]], "relaxed_in": "r²SCAN", "starting_structure": "a guess, made by putting other elements into another crystal's structure, and relaxing or resizing it with learned potentials"}, "ground_state": {"method": "r²SCAN", "program": "our DFT code", "energy_above_hull_meV_per_atom": 0, "magnetic_order": "none"}, "notes_on_the_results": {"notes": ["The highest energy at which Rb 4p holds most of the states is −8.02 eV, and the next band begins 1.50 eV above that.", "The rest of the states lies in shells that aren't named, such as most elements' outer s, or in no orbital, as between the atoms. At the conduction-band bottom it is so large that the named shells are a poor description. Most metals' empty p shells aren't projected on, so their neighbours' counts and shares take in part of that weight."]}, "run_times": {"this_property": ["Our DFT code, r²SCAN single point with density of states (34 atoms, 48 k-points, 486-point k-mesh for the density of states): 1.8 min on 16 vCPUs (Intel Xeon)."]}}